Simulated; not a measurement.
{"material": "Fm-3m ErAs(100) on P-3m1 Ba₃MgNb₂O₉(01-11)", "family": "metals on semiconductors and insulators", "design": {"substrate": "Ba3MgNb2O9", "film": "ErAs", "fit": 1}, "method": "One abrupt interface between two stoichiometric slabs in vacuum, at 0 K, with the film strained to the substrate. Indices are on the axes of each space group's standard setting. Each crystal was relaxed beforehand in r²SCAN+rVV10 in VASP. The learned potential PET-MAD ranked its faces and endings, and with D3 chose the arrangement, and but for magnetic metals and some other magnets set the film's thinning and inner displacements and each slab's far face, which DFT holds as they are. r²SCAN+rVV10 in our DFT code (PAW, 480 eV, dipole correction) relaxed up to 6 Å on each side of the interface, and the same atoms of each slab alone, for up to three pairs of endings. The values are those of the pair with the highest work of separation less the cost of its two cuts, which is the potential's less what the bare slabs gain in DFT. Band edges are those of the unstrained bulk crystals in HSE06, plus any spin–orbit shift from r²SCAN in VASP, lined up by the atoms' potentials in each slab's middle, and followed to the interface along any field there.", "check_against_measurements": {"summary": "The barriers were compared with published measurements on 249 pairs, whatever face was measured and with a pair's two barriers related by its measured gap, and were 0.45 eV off for electrons and 0.53 for holes (root mean square), with the largest misses on wide gaps. Their differences between two substrates under one metal beat predicting none, though for electrons only narrowly without the gaps of over 5 eV, but those between two metals on one substrate didn't: they were 0.44 eV off against 0.38, though 70% of those measured at 0.2 eV or more had the right sign. The works were compared with those of 62 pairs, mostly from liquid drops on ceramics or glass and then raised by 28% (the median by which the solid metals' calculated surface energies exceed their liquids' measured surface tensions), and were 0.76 J/m² too high on average, most of all on nitrides, SiC and diamond, and their differences were worse than predicting none (1.04 against 0.54 J/m²). The dipole is unchecked. Where two metals' barriers were calculated to differ by 0.65 eV or more, the measured difference was typically a third of that, so a ranking of metals is the calculation's, and may not hold in real contacts. The 25 electron barriers that were calculated at 0.6 eV or less, with 1.5 eV or more for holes, were 0.5 eV too low on average. About a fifth of the library was added after this comparison: most of its magnets, ordered alloys and semimetals, every crystal of over 24 atoms, and those with Pr, Nd or a noble gas. Eleven electron barriers with those metals, seven of them Cr's, were then 0.77 eV off, or 0.43 without Cr on BN, which was 2.2 eV too low. Three more were stopped unfinished.", "properties": {"electron barrier": {"bar": "missed, with an error in a change of substrate of 0.63 eV, against a bar of 0.40 and 1.31 for predicting no change", "least_change_taken_as_resolved": "0.65 eV"}, "hole barrier": {"bar": "missed, with an error in a change of substrate of 0.80 eV, against a bar of 0.40 and 1.71 for predicting no change", "least_change_taken_as_resolved": "0.8 eV"}}, "failed": {"a barrier's change between two metals on one substrate": "an error of 0.44 eV, against a bar of 0.40 and 0.38 for predicting no change", "work of separation": "an error in a change of 1.04 J/m², against a bar of 0.45 and 0.54 for predicting no change"}}, "known_limit": "Against measurements of liquid metals on crystals with a gap, this method's works of separation did worse than predicting no change. They are those of ideal, clean faces, and can be many times the measured ones, above all on diamond, SiC and nitrides. Where our DFT code holds a lanthanide's 4f shell in the core, it uses pslibrary's PAW files with an added f projector. That projector was set by agreement with VASP, so a repeat in VASP isn't wholly independent.", "warnings": ["The 4f electrons of Er are held in the core, as for a trivalent atom, by pslibrary's PAW files with an added f projector that was set by agreement with VASP.", "Nothing tests how far the two crystals would react in time, or whether this interface could be grown. Other faces, endings or oxygen contents can give very different values."], "caution": "Some of these results are doubtful; see the notes after them.", "substrate": {"formula": "Ba3MgNb2O9", "space_group": "P-3m1", "lattice_lengths_A": [5.762, 5.762, 7.072], "face": "(01-11)", "cells_in_the_ending": 1, "outer_planes_before_relaxing": "MgNb₂O₆, Ba₃O₃ at 2.1 Å", "on_the_relaxed_bare_face": "each element's outermost atom lies at a depth of 0.0 Å for O, 0.0 Å for Mg, 0.1 Å for Nb and 1.9 Å for Ba", "hse06_gap_eV": 4.26, "r2scan_rvv10_gap_without_spin_orbit_coupling_eV": 3.29, "spin_orbit_coupling_included": true, "bare_ionisation_energy_eV": 7.3, "bare_electron_affinity_eV": 3.04}, "film": {"formula": "ErAs", "space_group": "Fm-3m", "lattice_lengths_A": [5.739, 5.739, 5.739], "face": "(100)", "cells_in_the_ending": 1, "outer_planes_before_relaxing": "ErAs, ErAs at 2.9 Å", "on_the_relaxed_bare_face": "each element's outermost atom lies at a depth of 0.0 Å for As and 0.2 Å for Er", "note": "The lattice lengths are the unstrained crystal's, and the bare levels the strained film's.", "bare_work_function_eV": 4.08}, "fit": "3 cells of ErAs(100) on 1 of Ba₃MgNb₂O₉(01-11), with [001] along [2-1-10], in 49.9 Å² and 105 atoms; the film is strained by +0.5% and +0.4% in the plane and +0.1% along its normal", "values": {"electron_barrier_eV": 0.28, "hole_barrier_eV": 3.98, "work_of_separation_J_per_m2": 1.57, "shortest_distance_across_A": 2.38, "interface_dipole_eV": 0.75}, "standard_errors": {"electron_barrier_eV": 0.2, "hole_barrier_eV": 0.2, "interface_dipole_eV": 0.2}, "definitions": {"electron_barrier_eV": "The substrate's conduction edge less the Fermi level.", "hole_barrier_eV": "The Fermi level less the substrate's valence edge.", "work_of_separation_J_per_m2": "The energy to part the interface into two relaxed slabs, with the film still strained.", "shortest_distance_across_A": "The shortest distance between an atom of the substrate and one of the film.", "interface_dipole_eV": "How far joining raises the film's levels against the substrate's, from where a common vacuum level puts them.", "standard_errors": "Rough allowances for tied endings, a field in a slab, charge in r²SCAN's bands or a semimetal's gap on the k-mesh. They aren't statistical, and leave out the method's own error."}, "search": ["the learned potential PET-MAD, with D3's dispersion, relaxed 32 placings of 2 pairs of endings, and has a work of separation of 1.71 J/m² for this one", "Ba₃MgNb₂O₉ ends, before relaxing and in one cell of its face, in MgNb₂O₆, Ba₃O₃ at 2.1 Å", "ErAs ends, before relaxing and in one cell of its face, in ErAs, ErAs at 2.9 Å", "the potential has no spin, and was given Y in place of Er"], "other_endings": ["in the same DFT with Ba₃MgNb₂O₉ ending in Ba₃O₃, MgNb₂O₆ at 2.1 Å, which ranks 0.27 J/m² behind: electron barrier 0.47 eV, hole barrier 3.79 eV, dipole +3.08 eV and work of separation 1.30 J/m², with a bare ionisation energy of 4.79 eV for Ba₃MgNb₂O₉ and Er–O nearest across (its joined cell's furthest atom, of O, moved 0.33 Å)"], "bonding": "shortest distance across 2.38 Å (Er–O, the film's atom first); contacts within 1.17 times their covalent radii and 0.7 Å of both atoms' shortest: Er–O 16.0 per nm² at 2.38–2.93 Å, As–Nb 4.0 per nm² at 2.48–2.57 Å, As–Mg 2.0 per nm² at 2.60 Å", "structure": {"cell_A": [[5.762, 0.0, 0.0], [2.881, 8.655, 0.0], [0.0, 0.0, 46.08]], "symbols": "O Ba Ba Ba O O Nb O O Mg O O O O Nb O Ba Ba O Ba O Nb O O Mg O O O O Nb O Ba Ba O Ba O Nb O O Mg O O O O Nb O Ba Ba O Ba O Nb O O Mg O O O O Nb O Ba Ba O Ba O Nb O O Mg O O O O Nb Er As Er As Er As Er As Er As Er As Er As Er As Er As Er As Er As Er As Er As Er As Er As", "substrate_atoms": 75, "positions_from_the_learned_potential_A": [[5.76, 8.63, 6.76], [2.89, 8.61, 6.96], [5.77, 5.96, 6.92], [2.89, 2.68, 6.93], [2.88, 5.72, 6.9], [5.76, 2.83, 6.89], [5.76, 2.82, 8.82], [7.24, 7.13, 8.87], [4.29, 7.13, 8.87], [5.76, 8.63, 8.85], [7.19, 4.29, 8.87], [4.33, 4.28, 8.87], [1.4, 1.47, 8.88], [4.37, 1.47, 8.88], [2.88, 5.79, 8.88], [2.88, 5.7, 10.85], [5.76, 5.74, 10.94], [2.88, 2.87, 10.95], [5.76, 2.85, 10.93], [2.88, 8.61, 10.93], [5.76, 8.64, 11.0], [5.76, 8.55, 12.92], [4.36, 4.24, 12.96], [7.16, 4.24, 12.96], [2.88, 5.74, 12.97], [4.32, 1.41, 12.97], [1.44, 1.41, 12.97], [7.16, 7.24, 12.98], [4.36, 7.24, 12.98], [5.76, 2.93, 13.02], [5.76, 2.85, 14.94], [2.88, 2.86, 15.01], [2.88, 8.63, 15.01], [5.76, 8.63, 15.01], [5.76, 5.75, 15.01], [2.88, 5.76, 15.07], [2.88, 5.68, 17.0], [1.48, 1.37, 17.04], [4.28, 1.37, 17.04], [5.76, 2.86, 17.05], [4.32, 7.19, 17.05], [7.2, 7.19, 17.05], [4.28, 4.36, 17.06], [1.48, 4.36, 17.06], [2.88, 0.05, 17.1], [5.76, 8.62, 19.02], [5.76, 5.75, 19.08], [2.88, 8.64, 19.08], [2.88, 5.75, 19.08], [2.88, 2.87, 19.09], [5.76, 2.88, 19.15], [5.76, 2.81, 21.06], [7.24, 7.14, 21.14], [4.29, 7.14, 21.14], [5.76, 8.64, 21.11], [7.2, 4.32, 21.14], [4.32, 4.31, 21.15], [1.41, 1.49, 21.14], [4.37, 1.48, 21.14], [2.88, 5.82, 21.15], [2.88, 5.74, 23.12], [2.89, 2.86, 23.1], [5.77, 5.76, 23.14], [5.74, 2.86, 23.2], [2.88, 8.65, 23.1], [2.84, 0.02, 23.27], [5.77, 8.58, 25.23], [4.51, 4.38, 25.31], [1.64, 3.98, 25.24], [2.95, 5.75, 25.17], [3.99, 1.68, 25.32], [1.08, 1.16, 25.31], [7.4, 7.52, 25.25], [4.54, 7.09, 25.37], [5.77, 2.93, 25.29], [5.66, 5.78, 39.18], [2.78, 5.78, 39.32], [2.78, 5.78, 36.38], [5.66, 5.78, 36.35], [5.66, 5.78, 33.46], [2.78, 5.78, 33.46], [2.78, 5.78, 30.57], [5.64, 5.78, 30.49], [5.49, 5.81, 27.46], [2.68, 5.76, 27.79], [5.66, 0.01, 39.18], [2.78, 0.01, 39.32], [2.78, 0.01, 36.38], [5.66, 0.01, 36.35], [5.66, 0.01, 33.46], [2.78, 0.01, 33.46], [2.79, 0.02, 30.6], [5.67, 0.01, 30.53], [2.86, 8.57, 27.09], [2.84, 0.06, 27.82], [2.78, 2.9, 39.18], [5.66, 2.9, 39.32], [5.66, 2.89, 36.38], [2.78, 2.9, 36.35], [2.78, 2.89, 33.46], [5.66, 2.89, 33.46], [5.67, 2.88, 30.61], [2.79, 2.9, 30.53], [2.88, 2.94, 27.1], [5.74, 2.84, 27.83]], "relaxed_positions_A": [[5.76, 8.63, 6.76], [2.89, 8.61, 6.96], [5.77, 5.96, 6.92], [2.89, 2.68, 6.93], [2.88, 5.72, 6.9], [5.76, 2.83, 6.89], [5.76, 2.82, 8.82], [7.24, 7.13, 8.87], [4.29, 7.13, 8.87], [5.76, 8.63, 8.85], [7.19, 4.29, 8.87], [4.33, 4.28, 8.87], [1.4, 1.47, 8.88], [4.37, 1.47, 8.88], [2.88, 5.79, 8.88], [2.88, 5.7, 10.85], [5.76, 5.74, 10.94], [2.88, 2.87, 10.95], [5.76, 2.85, 10.93], [2.88, 8.61, 10.93], [5.76, 8.64, 11.0], [5.76, 8.55, 12.92], [4.36, 4.24, 12.96], [7.16, 4.24, 12.96], [2.88, 5.74, 12.97], [4.32, 1.41, 12.97], [1.44, 1.41, 12.97], [7.16, 7.24, 12.98], [4.36, 7.24, 12.98], [5.76, 2.93, 13.02], [5.76, 2.85, 14.94], [2.88, 2.86, 15.01], [2.88, 8.63, 15.01], [5.76, 8.63, 15.01], [5.76, 5.75, 15.01], [2.88, 5.76, 15.07], [2.88, 5.68, 17.0], [1.48, 1.37, 17.04], [4.28, 1.37, 17.04], [5.76, 2.86, 17.05], [4.32, 7.19, 17.05], [7.2, 7.19, 17.05], [4.28, 4.36, 17.06], [1.48, 4.36, 17.06], [2.88, 0.05, 17.1], [5.76, 8.62, 19.02], [5.76, 5.75, 19.08], [2.88, 8.64, 19.08], [2.88, 5.75, 19.08], [2.88, 2.87, 19.09], [5.76, 2.88, 19.15], [5.77, 2.8, 21.08], [7.24, 7.13, 21.12], [4.28, 7.13, 21.13], [5.76, 8.64, 21.14], [7.2, 4.32, 21.12], [4.32, 4.32, 21.13], [1.41, 1.49, 21.11], [4.37, 1.47, 21.12], [2.88, 5.82, 21.17], [2.87, 5.75, 23.12], [2.89, 2.84, 23.12], [5.78, 5.75, 23.17], [5.76, 2.86, 23.15], [2.89, 8.65, 23.11], [2.84, 0.02, 23.28], [5.78, 8.58, 25.25], [4.54, 4.37, 25.24], [1.66, 3.91, 25.23], [2.98, 5.74, 25.17], [3.92, 1.73, 25.32], [1.01, 1.1, 25.3], [7.46, 7.6, 25.25], [4.63, 7.04, 25.35], [5.77, 2.91, 25.34], [5.63, 5.79, 39.09], [2.76, 5.79, 39.23], [2.76, 5.79, 36.29], [5.64, 5.79, 36.26], [5.64, 5.79, 33.37], [2.76, 5.79, 33.37], [2.75, 5.79, 30.53], [5.62, 5.79, 30.43], [5.48, 5.83, 27.49], [2.66, 5.76, 27.75], [5.63, 0.02, 39.09], [2.76, 0.02, 39.23], [2.76, 0.02, 36.29], [5.64, 0.02, 36.26], [5.64, 0.02, 33.37], [2.76, 0.02, 33.37], [2.76, 0.04, 30.57], [5.65, 0.02, 30.44], [2.85, 8.58, 27.1], [2.85, 0.08, 27.81], [2.75, 2.91, 39.09], [5.64, 2.91, 39.23], [5.64, 2.91, 36.29], [2.76, 2.91, 36.26], [2.76, 2.9, 33.37], [5.64, 2.9, 33.37], [5.64, 2.88, 30.59], [2.77, 2.91, 30.45], [2.87, 2.95, 27.09], [5.74, 2.86, 27.82]], "largest_force_eV_per_A": 0.028}, "notes_on_the_results": {"warnings": ["The Fermi level has reached r²SCAN's own conduction band, whose carriers hold it back, so the barriers are less sure. The edges are read just behind the relaxed atoms.", "ErAs has few states at its Fermi level, which its faces, strain or doping can therefore move, and it's calculated without spin–orbit coupling."]}, "run_times": ["structure search with the learned potential PET-MAD and D3 (105 atoms): 293 s on 16 vCPUs (AMD EPYC).", "r²SCAN+rVV10 potentials and edges of a bulk crystal in our DFT code (15 atoms): 8 s on 16 vCPUs (AMD EPYC).", "HSE06 band edges of a bulk crystal in our DFT code (15 atoms): 10 s on 16 vCPUs (AMD EPYC).", "r²SCAN+rVV10 relaxation of a slab in our DFT code, 5 runs (30 to 105 atoms): 47 to 273 s each on 16 vCPUs (AMD EPYC).", "r²SCAN+rVV10 single point of a slab in our DFT code, 2 runs (105 atoms): 449 to 561 s each on 60 vCPUs (AMD EPYC, Intel Xeon).", "r²SCAN+rVV10 single point of a slab in our DFT code, 3 runs (30 to 75 atoms): 121 to 391 s each on 16 vCPUs (AMD EPYC, Intel Xeon)."]}